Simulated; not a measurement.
{"material": "amorphous Si₉₅Y₅ oxynitride with 24% N", "family": "silicate, aluminate and oxynitride glasses", "design": {"Al": 0, "Mg": 0, "Sr": 0, "La": 0, "Y": 5, "Sc": 0, "Ta": 0, "Ti": 0, "nitrogen": 24}, "nominal_atomic_percent": {"Si": 34.38, "Y": 1.81, "O": 48.5, "N": 15.31}, "method": "One small cell of this glass, which a learned potential quenched from the melt. r²SCAN in the DFT code relaxed the atoms without spin, in a cell whose volume the potential had set, and HSE06 was run on the result. A gap lies between a cell's highest filled and lowest empty levels at Γ, so tail and defect states count. The formation energy is from the elements' crystals and O₂ and N₂ molecules, with no correction. The quench is many orders of magnitude faster than any real melt's, and the glass has no hydrogen or pores, so a deposited film may be denser or lighter. This composition may crystallise, unmix or lose nitrogen when it is really melted.", "check_against_measurements": "None of these values has been checked against measurements.", "atoms_in_the_cell": {"N": 12, "O": 39, "Si": 27, "Y": 2}, "shows_crystalline_order": false, "formation_energy_ev_per_atom": -2.428, "r2scan_gap_ev": 4.335, "hse06_gap_ev": 5.303, "relaxation": {"converged": true, "steps": 6, "energy_change_ev": -0.088, "largest_force_left_ev_per_angstrom": 0.045}, "structure_from_the_learned_potential": {"cubic_cell_side_angstrom": 10.252, "positions_angstrom": {"N": [[6.868, 7.541, 1.622], [2.535, 6.424, 8.849], [1.376, 1.712, 3.651], [10.106, 0.253, 9.719], [7.375, 7.431, 9.091], [2.407, 4.194, 0.125], [7.269, 3.608, 5.594], [7.514, 9.756, 10.1], [8.524, 5.996, 6.92], [7.677, 5.97, 4.035], [8.92, 1.091, 4.647], [0.647, 9.36, 4.557]], "O": [[6.75, 2.244, 3.376], [5.364, 1.996, 7.915], [3.119, 9.684, 3.826], [1.581, 4.128, 7.75], [6.235, 5.628, 6.902], [9.877, 4.765, 9.893], [8.174, 4.688, 1.551], [6.483, 1.094, 5.771], [1.38, 1.35, 7.389], [9.293, 3.478, 3.517], [3.464, 5.376, 6.225], [9.568, 8.16, 0.799], [2.116, 8.226, 6.761], [4.184, 8.209, 1.993], [6.035, 9.658, 7.696], [4.141, 2.518, 3.619], [8.303, 2.399, 0.085], [5.093, 8.468, 9.872], [7.949, 1.196, 8.076], [0.423, 2.578, 9.31], [7.397, 4.68, 9.209], [0.209, 3.072, 5.72], [10.243, 5.803, 2.95], [2.093, 6.385, 1.557], [2.16, 7.046, 4.065], [4.508, 6.079, 0.566], [2.596, 1.117, 9.686], [5.256, 2.399, 1.211], [0.223, 6.916, 5.602], [8.267, 8.747, 3.705], [5.692, 8.187, 4.015], [5.293, 0.242, 2.781], [0.025, 7.579, 8.137], [8.833, 8.831, 6.236], [2.188, 4.39, 3.488], [1.671, 8.688, 9.688], [4.195, 4.274, 8.343], [2.776, 2.851, 5.685], [1.171, 9.774, 1.865]], "Si": [[1.017, 4.035, 9.507], [1.601, 10.203, 3.394], [1.432, 7.937, 5.241], [1.451, 2.797, 6.672], [8.425, 4.048, 0.075], [7.129, 7.593, 3.386], [3.039, 5.231, 7.731], [0.513, 9.252, 0.453], [8.835, 4.986, 3.021], [1.618, 5.885, 3.036], [7.342, 5.958, 8.178], [6.479, 0.952, 7.391], [5.36, 1.855, 2.688], [10.094, 2.298, 4.303], [7.992, 8.14, 0.402], [7.43, 2.084, 4.843], [7.524, 5.268, 5.692], [2.901, 5.802, 0.264], [1.636, 7.791, 8.315], [1.152, 1.17, 9.039], [8.469, 0.889, 9.622], [4.565, 9.143, 3.235], [5.202, 7.513, 0.954], [9.45, 7.381, 6.757], [6.412, 8.892, 9.044], [2.613, 2.898, 3.989], [9.182, 9.592, 4.789]], "Y": [[4.117, 2.596, 9.76], [5.049, 3.716, 6.378]]}}, "structure_relaxed_by_dft": {"cubic_cell_side_angstrom": 10.252, "positions_angstrom": {"N": [[6.864, 7.555, 1.625], [2.524, 6.41, 8.861], [1.37, 1.694, 3.647], [10.099, 0.256, 9.701], [7.361, 7.44, 9.091], [2.423, 4.171, 0.131], [7.288, 3.606, 5.617], [7.499, 9.765, 10.096], [8.518, 6.011, 6.932], [7.69, 5.978, 4.041], [8.918, 1.094, 4.654], [0.648, 9.326, 4.536]], "O": [[6.739, 2.247, 3.394], [5.365, 2.015, 7.901], [3.126, 9.683, 3.811], [1.594, 4.13, 7.757], [6.233, 5.605, 6.901], [9.882, 4.786, 9.881], [8.187, 4.694, 1.548], [6.487, 1.101, 5.767], [1.381, 1.382, 7.407], [9.3, 3.484, 3.518], [3.441, 5.409, 6.218], [9.564, 8.177, 0.785], [2.116, 8.204, 6.76], [4.184, 8.198, 1.985], [6.01, 9.675, 7.694], [4.126, 2.501, 3.602], [8.307, 2.408, 0.087], [5.086, 8.465, 9.867], [7.929, 1.19, 8.081], [0.424, 2.595, 9.337], [7.394, 4.691, 9.217], [0.23, 3.085, 5.699], [10.244, 5.805, 2.95], [2.11, 6.367, 1.57], [2.169, 7.026, 4.079], [4.511, 6.075, 0.556], [2.583, 1.091, 9.714], [5.263, 2.39, 1.211], [0.222, 6.906, 5.603], [8.255, 8.76, 3.711], [5.69, 8.179, 4.023], [5.305, 0.23, 2.772], [0.03, 7.587, 8.14], [8.858, 8.838, 6.239], [2.181, 4.373, 3.485], [1.688, 8.69, 9.688], [4.186, 4.279, 8.33], [2.785, 2.853, 5.683], [1.169, 9.776, 1.853]], "Si": [[1.024, 4.041, 9.516], [1.602, 10.186, 3.388], [1.431, 7.911, 5.244], [1.463, 2.814, 6.671], [8.44, 4.055, 0.063], [7.129, 7.603, 3.392], [3.035, 5.238, 7.718], [0.514, 9.261, 0.434], [8.836, 4.989, 3.018], [1.619, 5.873, 3.042], [7.333, 5.964, 8.184], [6.468, 0.962, 7.385], [5.359, 1.845, 2.681], [10.097, 2.293, 4.304], [7.988, 8.159, 0.401], [7.429, 2.091, 4.85], [7.532, 5.263, 5.703], [2.906, 5.782, 0.269], [1.639, 7.78, 8.322], [1.152, 1.193, 9.054], [8.463, 0.891, 9.615], [4.572, 9.133, 3.229], [5.2, 7.51, 0.942], [9.459, 7.38, 6.76], [6.405, 8.905, 9.035], [2.608, 2.884, 3.991], [9.188, 9.59, 4.795]], "Y": [[4.109, 2.578, 9.754], [5.022, 3.714, 6.387]]}}, "run_times": ["a learned potential's quench at 7 K/ps in LAMMPS, 4 melts to a run, 4 runs (398 atoms): 3,348 to 3,700 s each on 4 vCPUs (Intel Xeon).", "a learned potential's quench of 6 small cells in LAMMPS (80 atoms): 256 s on 4 vCPUs (AMD EPYC).", "r²SCAN relaxation, 6 runs (80 to 83 atoms): 33 to 58 s each on 16 vCPUs (Intel Xeon).", "r²SCAN single point, 6 runs (80 to 83 atoms): 5 to 13 s each on 16 vCPUs (AMD EPYC, Intel Xeon).", "HSE06 single point, 6 runs (80 to 83 atoms): 18 to 51 s each on 16 vCPUs (Intel Xeon)."]}